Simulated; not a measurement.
{"formula": "ZrMn2Pt9", "space_group": "P4/mmm", "property": "orbital make-up of the electronic states", "method": {"name": "r²SCAN, with Löwdin's projections of the states", "program": "our DFT code", "known_error": "In our tests on 61 crystals, our DFT code and VASP agreed within 0.05 eV on a centre and 1 point on a share nine times in ten, but another choice of orbitals often changes a share by 10 to 60% of itself, and typically moves a centre by 0.1 eV, or by 0.3 for an early metal's d and 0.7 for a metal's p."}, "notes": ["Our DFT code projects the states on free atoms' orbitals, made orthogonal by Löwdin's method, and our own script averages over energy, so counts and shares are approximate.", "A shell's centre is the mean energy of the middle 80% of its filled states, over all its element's atoms, and its marks are the means around their 10% and 90% points. Its count includes its share of the bonds, so a formally empty shell has one too.", "Energies are from the Fermi level, and states are counted down to −12 eV, or −17 for Zr 4d. A shell may have gaps between its marks, so its centre is a mean and needn't be a level. Weight in a distant band can pull a mark far out, and the centre too.", "Densities of states are of both spins, and are converged to about 5%, except beside narrow peaks and in dips. Those at the Fermi level are averaged over about 0.1 eV, so beside a steep edge they take in its tail.", "The rest of the states lies in shells that aren't named, such as most elements' outer s, or in no orbital, as between the atoms. Most metals' empty p shells aren't projected on, so their neighbours' counts and shares take in part of that weight.", "These states are calculated without spin–orbit coupling, which would split Pt 5d.", "The remaining notes are on the crystal's structure and ground state.", "r²SCAN can give a metal moments that are too large, or that the real one lacks, and can choose the wrong order."], "structure": {"cell": {"a": 3.954, "c": 11.832}, "sites": [["Zr", "1a", 0, 0, 0], ["Mn", "2g", 0, 0, 0.339], ["Pt", "1c", 0.5, 0.5, 0], ["Pt", "2e", 0, 0.5, 0.5], ["Pt", "2h", 0.5, 0.5, 0.3354], ["Pt", "4i", 0, 0.5, 0.171]], "relaxed_in": "r²SCAN", "starting_structure": "a guess, made by putting other elements into another crystal's structure, and relaxing or resizing it with learned potentials"}, "values": {"filled_shells": {"Zr 4d": {"electrons_per_atom": 2.9, "centre_eV": -3.77, "lower_mark_eV": -6.4, "upper_mark_eV": -1.0}, "Mn 3d": {"electrons_per_atom": 5.5, "centre_eV": -2.89, "lower_mark_eV": -5.2, "upper_mark_eV": -1.0}, "Pt 5d": {"electrons_per_atom": 9.0, "centre_eV": -3.49, "lower_mark_eV": -5.9, "upper_mark_eV": -1.0}}, "states_at_the_fermi_level_per_eV_per_atom": 0.73, "mean_states_per_eV_per_atom_in_ranges_from_the_fermi_level": {"−1.5 to 0 eV": 0.92, "−0.3 to 0 eV": 0.76, "0 to 0.3 eV": 0.65, "0 to 1.5 eV": 0.25}, "shares_at_the_fermi_level_percent": {"Pt 5d": 78, "Mn 3d": 5, "Zr 4d": 4, "the rest": 13}, "states_at_the_fermi_level_per_eV_per_atom_of_its_element": {"Zr 4d": 0.34, "Mn 3d": 0.23, "Pt 5d": 0.76}}, "ground_state": {"method": "r²SCAN", "program": "our DFT code", "energy_above_hull_meV_per_atom": 8, "magnetic_order": "ferromagnetic"}, "notes_on_the_results": {"notes": ["Within 1.5 eV of the Fermi level the density of states, per eV and atom and averaged over about 0.1 eV, is highest (1.34) at −0.90 eV. Within 1.5 eV of the Fermi level it is lowest (0.076) at +1.10 eV."]}, "run_times": {"this_property": ["Our DFT code, r²SCAN single point with density of states (12 atoms, 243 k-points, 1,734-point k-mesh for the density of states, spin-polarised): 52 s on 16 vCPUs (AMD EPYC)."]}}